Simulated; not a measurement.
{"formula": "Ba2Mn2P2N", "space_group": "C2/m", "property": "magnetic ordering temperature, exchange couplings and magnons", "method": {"name": "r²SCAN linear response, with a classical Monte Carlo", "program": "The DFT code and UppASD 6.0.2"}, "notes": ["The spins are turned slightly, with all the electrons free to relax, and the energy is mapped on E = −Σ J e·e over pairs of unit vectors, so a positive J favours parallel spins.", "The model leaves out anisotropy, which can hold a collinear order against a small gain.", "The Curie–Weiss temperature is much rougher than an ordering temperature, and can have the wrong sign where couplings compete.", "A coupling's neighbours are the number of such pairs that an atom of its first site has, on average.", "The remaining notes are on the crystal's structure and ground state.", "r²SCAN can give a metal moments that are too large, or that the real one lacks, and can choose the wrong order."], "caution": "Some of these results are doubtful; see the notes after them.", "structure": {"cell": {"a": 11.709, "b": 3.996, "c": 7.532, "beta": 122.07}, "sites": [["Ba", "4i", 0.4461, 0, 0.6933], ["Mn", "4i", 0.1809, 0, 0.0683], ["P", "4i", 0.1953, 0, 0.7544], ["N", "2a", 0, 0, 0]], "relaxed_in": "r²SCAN", "starting_structure": "a guess, made by putting other elements into a known structure and scaling its cell"}, "values": {"neel_temperature_K": null, "mean_field_temperature_K": null, "curie_weiss_temperature_K": -499, "model_keeps_the_order": false, "magnon_bandwidth_meV": null, "mean_spins_with_what_they_induce_μB": {"Mn": 3.68}, "chief_couplings": [{"pair": "Mn–Mn", "distance_Å": 3.07, "neighbours": 2, "spins": "opposed", "J_meV": -77.6}, {"pair": "Mn–Mn", "distance_Å": 3.79, "neighbours": 1, "spins": "opposed", "J_meV": -1.1}, {"pair": "Mn–Mn", "distance_Å": 4.0, "neighbours": 2, "spins": "parallel", "J_meV": 11.6}, {"pair": "Mn–Mn", "distance_Å": 6.19, "neighbours": 4, "spins": "parallel", "J_meV": -1.8}, {"pair": "Mn–Mn", "distance_Å": 6.43, "neighbours": 2, "spins": "opposed", "J_meV": -4.8}, {"pair": "Mn–Mn", "distance_Å": 6.82, "neighbours": 1, "spins": "parallel", "J_meV": 21.0}, {"pair": "Mn–Mn", "distance_Å": 6.94, "neighbours": 4, "spins": "opposed", "J_meV": 3.6}, {"pair": "Mn–Mn", "distance_Å": 7.99, "neighbours": 2, "spins": "parallel", "J_meV": -5.8}]}, "ground_state": {"method": "r²SCAN", "program": "dft", "energy_above_hull_meV_per_atom": 0, "magnetic_order": "antiferromagnetic"}, "notes_on_the_results": {"notes": ["In this calculation it is a metal.", "All of one atom's couplings add up to: Mn +196 meV. In such a sum each counts as positive where it favours this order. The model fades them out between 12 and 24 Å, and each sum is of the faded ones, though the chief couplings are given whole. In the model, parallel spins lie 163 meV per spin above this order, with the structure held.", "Cooled in UppASD, the model ends in another collinear order, 2.3 meV per spin below this order. That gain is 2.2% of the cooled state's energy. In that state the Mn–Mn pairs at 6.19 Å that are parallel in this order have a mean cosine of −1.00, and the Mn–Mn pairs at 8.85 Å that are opposed in this order have a mean cosine of +1.00.", "In a classical Monte Carlo (UppASD) the cooled state orders at 317 K, against 776 K in mean field. Since that state isn't the collinear order that was calculated, neither of its temperatures is given as a value. Couplings from small turns may not hold so far from the calculated order, so they suggest only that turning some spins would lower it.", "The response is on a k-mesh of 405 points, with a smearing of 0.1 eV.", "A metal's distant couplings converge slowly. In our test on 142 metals of up to 16 atoms, by the force theorem, a k-mesh 1.5 times as fine, with the couplings faded out by 36 Å, changed the mean-field temperature by a median 1%. It changed those stiffnesses and magnon speeds that we would give as values by a median 3%, and one in ten by over 14%, and it reversed the order's stability against small turns in 9 of the metals."]}, "run_times": {"this_property": ["r²SCAN single point (14 atoms, 54 k-points, spin-polarised, light settings): 13 s on 4 vCPUs (AMD EPYC).", "r²SCAN single point with exchange couplings (14 atoms, 405 k-points, spin-polarised): 6.5 min on 16 vCPUs (Intel Xeon).", "UppASD, classical Heisenberg Monte Carlo temperature scan with the model's ground state (4 spins and 1,572 couplings per cell, supercells of some thousands of spins): 8.2 min on 2 vCPUs (Intel Xeon).", "Together these used 2.0 vCPU-hours."]}}